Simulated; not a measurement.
{"formula": "Na2LuF6", "space_group": "P1", "property": "effective masses", "method": {"name": "r²SCAN without spin–orbit coupling or phonons, as the bare bands' conductivity masses, averaged over each edge's carriers at 300 K", "program": "The DFT code and BoltzTraP2 26.3.1"}, "notes": ["A carrier's mass is the harmonic mean over directions.", "The distance to the next band is the least at one k-point, among the states within 0.1 eV of the edge.", "Spin–orbit coupling on its heavy atoms can change the masses markedly.", "r²SCAN puts lutetium's filled 4f level too high, so it may form the valence top here or mix into it, where a real crystal's doesn't.", "The moments are held in their order, which a real crystal may have lost at 300 K. Another order, even of nearly the same energy, can halve or double a heavy mass.", "Values are capped at 50 mₑ. A heavier mass is only rough, and the interpolation's noise can make it far too light.", "The magnetic cell is 4 times as large as the crystal's primitive cell. That folds the bands, so the next band can be the same one, brought from another wavevector.", "The remaining notes are on the crystal's structure and ground state.", "r²SCAN puts Lu's filled 4f levels above fluorine's 2p band, so a fluoride's gap can be too narrow in r²SCAN. In our tests two Lu fluorides' gaps lay 1.2 to 1.3 eV under those with Y in place of Lu, against 0.2 to 0.3 in HSE06.", "Where the moments lie on non-metals, the gap in r²SCAN can be far narrower than a hybrid functional's.", "r²SCAN can choose the wrong magnetic order, or give one to a crystal that really has none."], "caution": "Some of these results are doubtful; see the notes after them.", "structure": {"cell": {"a": 3.455, "b": 5.719, "c": 6.051, "alpha": 63.51, "beta": 87.04, "gamma": 86.36}, "sites": [["Na", "1a", 0, 0, 0], ["Na", "1a", 0.0267, 0.364, 0.2706], ["Lu", "1a", 0.4929, 0.6259, 0.6581], ["F", "1a", 0.0139, 0.3904, 0.6394], ["F", "1a", 0.4751, 0.6718, 0.2764], ["F", "1a", 0.4953, 0.2779, 0.0091], ["F", "1a", 0.5471, 0.0584, 0.5626], ["F", "1a", 0.9728, 0.9085, 0.4094], ["F", "1a", 0.9874, 0.6837, 0.873]], "relaxed_in": "r²SCAN", "starting_structure": "a guess, made by putting other elements into another crystal's structure, and relaxing or resizing it with learned potentials"}, "values": {"electron_mass_mₑ": 25, "electron_masses_by_direction_mₑ": {"at 21° from [1−10]": 8.6, "at 3° from the normal to the ab plane": "over 50", "at 8° from [110]": "over 50"}, "electron_density_of_states_mass_mₑ": 18, "effective_density_of_conduction_states_at_300_K_per_cm3": 1.9e+21, "distance_to_the_next_conduction_band_of_its_spin_eV": 0.03, "hole_mass_mₑ": "over 50", "hole_masses_by_direction_mₑ": {"at 11° from [10−1]": 29, "at 4° from [1−11]": "over 50", "at 4° from [110]": "over 50"}, "hole_density_of_states_mass_mₑ": 26, "effective_density_of_valence_states_at_300_K_per_cm3": 3.4e+21, "distance_to_the_next_valence_band_of_its_spin_eV": 0.0}, "ground_state": {"method": "r²SCAN", "program": "dft", "energy_above_hull_meV_per_atom": 44, "magnetic_order": "antiferromagnetic", "kind_of_order_is_decided_in_this_method": false}, "notes_on_the_results": {"notes": ["Electrons: 8.56 mₑ at 21° from [1−10], 270 at 3° from the normal to the ab plane and 2100 at 8° from [110], with a harmonic mean of 24.8. Their density-of-states mass, with all bands and valleys, is 17.9 mₑ. At the edge's own wavevector, the next band of its spin lies 0.09 eV higher. Among the states within 0.1 eV of the edge, that vertical distance falls to about 0.03 eV.", "Holes: 29.1 mₑ at 11° from [10−1], 89 at 4° from [1−11] and 190 at 4° from [110], with a harmonic mean of 59. Their density-of-states mass, with all bands and valleys, is 26.2 mₑ. At the edge's own wavevector, the next band of its spin lies 0.03 eV lower. Among the states within 0.1 eV of the edge, that vertical distance falls to zero.", "The gap of these bands, 0.80 eV, is well under HSE06's, 2.44, so their edges may be other states than the real ones, or have other shapes.", "The remaining notes are on the crystal's structure and ground state.", "The crystal's relaxation began in space group P321 with 9 atoms in the primitive cell, and didn't keep that symmetry.", "Against the structure on which the magnetic orders were first compared, the lowest one's relaxation strains the crystal by up to 6.1% and shifts atoms by up to 0.40 Å."], "on_the_method": {"known_error": "We have no test on magnets or on bands as narrow as its electrons' and holes', whose masses depend strongly on the functional, and whose real carriers often hop as small polarons."}}, "run_times": {"this_property": ["r²SCAN single point with band energies, 8 runs (36 atoms, 288 k-points, spin-polarised): from 76 s (bands at 1 k-point) to 8.6 min (bands at 160 k-points) on 16 vCPUs, summing to 37 min.", "BoltzTraP2, band interpolation and Boltzmann transport (36 atoms, 68 bands, 297 irreducible k-points): 9 s on 4 vCPUs (AMD EPYC).", "Together these used 9.8 vCPU-hours."]}}